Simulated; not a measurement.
{"property": "how strain changes a point defect's energies", "host": "β-Ga2O3", "formula": "Ga2O3", "defect": "Ca on a site of Ga paired with F on a site of O", "symbol": "Ca_Ga–F_O", "method": "Plane-wave PAW DFT, in a supercell of 170 sites with one k-point away from Γ, Gaussian smearing of 0.01 eV and no symmetry, at 0 K and without vibrations, dispersion or spin–orbit coupling. Each charge starts from its own lowest site, structure and spin, which a search of many sites, rebonded shapes and random moves had found in r²SCAN and HSE06, without strain and with an older build. HSE06 relaxed the atoms to 0.005 eV/Å without strain, and to 0.01 at each strain of the series. DD-r²SCAN, r²SCAN and HSEsol each moved the atoms again, without strain. Each method has its own lattice and elastic constants, and its cutoff's middle is 510 eV in HSE06, 570 eV in DD-r²SCAN, 570 eV in r²SCAN and 570 eV in HSEsol. DD-r²SCAN is a dielectric-dependent global hybrid on r²SCAN, whose 26.5% of exact exchange is the inverse of r²SCAN's optical permittivity. G₀W₀ gives only the slope of the host's gap, on r²SCAN's orbitals and lattice and among 4×2×2 k-points, and warned that its gap or screening isn't converged. Each relaxed cell was searched for lower electronic states, with an open shell's net spin held. A strained one starts from the unstrained structure and magnetic order, so another form may come lower under strain. Dipoles come from the stress less the perfect supercell's, averaged over the defect's own symmetry. Charged formation energies have Kumagai and Oba's correction, with r²SCAN's static permittivity and its slope in the strain. Their dipoles take the band edge's own slope, in place of the program's estimated offset.", "known_error": "Against measurements, and as a share of their mean size, HSE06 missed the volumes of 12 dopants in Si, Ge, GaAs and diamond by 20% on average, the pressure shifts of 16 levels in Si, Ge, GaAs and InP by 19%, and the traceless dipoles of 6 defects in Si and diamond by 26%, with every clear sign right. Most of those levels' shifts are largely the band's own. No other host was checked, and so no oxide or nitride.", "definitions": "Strain and stress are positive in tension. The conventional cell's a lies along x and its b in the plane of x and y, and tensors are listed as xx, yy, zz, yz, xz and xy. The elastic dipole is minus the formation energy's slope in the strain, with the atoms' chemical potentials fixed. The relaxation volume is that energy's slope in the pressure, where 1 Å³ is 6.24 meV/GPa. It's the crystal's change of volume at a fixed number of sites. An atom's listed neighbours are only its nearest, and may leave out bonds that are over about a tenth longer. A charged defect's values depend on where its electrons go, and have the Fermi level tied to the valence band's top unless they name the conduction band. Where a strain splits either edge, dipoles and slopes take its mean, while the series takes the highest valence state and the lowest conduction one. Under biaxial strain the crystal is a film on the named plane with a free face, and under uniaxial stress a bar along the named direction with free sides, both by linear elasticity. The values hold only for the printed form and its copies under the host's symmetry. Any form on an unlike site or along an unlike bond wasn't strained, though it can lie close in energy and have slopes of the other sign.", "notes": ["All the methods share a supercell and k-point that needn't have the host's symmetry. Where an unpaired electron has nearly equal orbitals to choose from, that can pick one or turn the dipole.", "r²SCAN has no value for the charge +1, since its spin was shared out differently.", "At a biaxial strain of -2% in HSE06, the charge +1 may have changed its form, as an atom moved 0.22 Å and its spin moved."], "host_crystal": {"space_group": "C2/m", "a_b_c_Å": {"HSE06": [12.279, 3.042, 5.808], "DD-r²SCAN": [12.163, 3.017, 5.77], "r²SCAN": [12.256, 3.04, 5.809], "HSEsol": [12.166, 3.019, 5.764]}, "β_in_HSE06_degrees": 103.8, "volume_per_atom_Å3": {"HSE06": 10.53, "DD-r²SCAN": 10.28, "r²SCAN": 10.51, "HSEsol": 10.28}, "bulk_modulus_GPa": {"HSE06": 181, "DD-r²SCAN": 197, "r²SCAN": 181, "HSEsol": 190}, "elastic_constants_in_HSE06_GPa": {"C11": 246, "C12": 127, "C13": 135, "C15": -19, "C22": 357, "C23": 81, "C25": 14, "C33": 358, "C35": 8, "C44": 52, "C46": 18, "C55": 76, "C66": 99}, "band_gap_eV": {"HSE06": 4.19, "DD-r²SCAN": 5.74, "r²SCAN": 3.02, "HSEsol": 4.31}, "gap_under_pressure_meV_per_GPa": {"HSE06": 46.3, "DD-r²SCAN": 44.7, "r²SCAN": 45.0, "HSEsol": 44.4, "G₀W₀": 53.8}, "dipole_to_add_per_unit_charge_for_the_conduction_band_in_HSE06_eV": [8.4, 7.8, 9.0, 0.0, -0.6, 0.0]}, "states": [{"charge": 1, "net_spin_μB": 1, "structure_in_HSE06": {"point_group_within_0.04_Å": "1", "in_words": "One Ca has 5 O at 2.13 to 2.31 Å and 1 F at 2.24 Å, and lies on a site of Ga, which in the perfect crystal has 6 neighbours at a mean 2.00 Å. One F has 1 Ga at 1.90 Å, 1 Ga at 2.19 Å and 1 Ca at 2.24 Å, and lies 0.34 Å from a site of O, which in the perfect crystal has 3 neighbours at a mean 1.91 Å. The host's other largest moves are O by 0.38 Å. The largest moments, in μB, are 0.80 on O.", "nearest_atoms_Å": ["Ca -0.23 0.86 0.68", "F 0.22 -0.86 -0.68", "Ga -0.39 -0.68 -2.46", "O -2.33 0.88 0.29", "Ga -0.25 -2.32 0.89", "O 1.85 0.88 1.47", "O -0.34 -0.83 2.17", "O -0.34 2.58 2.17", "O 0.18 2.71 -0.66"]}, "Bader_charges_and_volumes_in_HSE06": "Ca +1.61 e and 10.6 Å³; F -0.81 e and 12.4 Å³; the perfect host's Ga +2.01 e and 7.7 Å³; the perfect host's O -1.34 e and 12.4 Å³", "elastic_dipole_eV": {"HSE06": [14.6, 18.0, 15.3, -0.2, 2.3, -0.4], "DD-r²SCAN": [15.6, 19.5, 15.8, -0.1, 2.5, -0.4], "HSEsol": [10.8, 16.1, 11.3, 0.6, 2.4, -2.2]}, "relaxation_volume_Å3": {"HSE06": 14.0, "DD-r²SCAN": 13.7, "HSEsol": 10.6}, "relaxation_volume_with_the_Fermi_level_at_the_conduction_band_Å3": {"HSE06": 21.4, "DD-r²SCAN": 20.8, "HSEsol": 17.7}, "slopes_of_the_formation_energy": {"meV_per_%_of_biaxial_strain": {"(0 0 1)": {"HSE06": -236, "DD-r²SCAN": -255, "HSEsol": -201}}, "meV_per_%_of_strain_under_uniaxial_stress": {"[1 0 0]": {"HSE06": -51, "DD-r²SCAN": -57, "HSEsol": -34}}}}, {"charge": 0, "net_spin_μB": 0, "structure_in_HSE06": {"point_group_within_0.1_Å": "1", "in_words": "One Ca has 5 O at 2.15 to 2.31 Å, 1 F at 2.25 Å and 1 Ga at 3.07 Å, and lies on a site of Ga, which in the perfect crystal has 6 neighbours at a mean 2.00 Å. One F has 1 Ga at 1.90 Å, 1 Ga at 2.17 Å and 1 Ca at 2.25 Å, and lies 0.34 Å from a site of O, which in the perfect crystal has 3 neighbours at a mean 1.91 Å. The host's other largest moves are O by 0.31 Å.", "nearest_atoms_Å": ["Ca -0.23 0.89 0.66", "F 0.21 -0.89 -0.66", "Ga -0.41 -0.67 -2.44", "O -2.35 0.87 0.34", "Ga -0.26 -2.32 0.91", "O 0.27 2.65 -0.54", "O 1.85 0.84 1.51", "O -0.34 2.55 2.21", "O -0.35 -0.84 2.19", "Ga -0.20 3.96 0.73"]}, "Bader_charges_and_volumes_in_HSE06": "Ca +1.60 e and 10.5 Å³; F -0.81 e and 12.4 Å³", "elastic_dipole_eV": {"HSE06": [14.1, 16.8, 13.3, -1.4, 0.8, -0.4], "DD-r²SCAN": [14.8, 18.0, 13.7, -1.3, 0.7, -0.4], "r²SCAN": [13.7, 16.5, 12.5, -1.3, 0.5, -0.4], "HSEsol": [14.0, 16.9, 13.0, -1.3, 0.6, -0.4]}, "relaxation_volume_Å3": {"HSE06": 13.0, "DD-r²SCAN": 12.5, "r²SCAN": 12.6, "HSEsol": 12.3}, "slopes_of_the_formation_energy": {"meV_per_%_of_biaxial_strain": {"(0 0 1)": {"HSE06": -229, "DD-r²SCAN": -243, "r²SCAN": -224, "HSEsol": -227}}, "meV_per_%_of_strain_under_uniaxial_stress": {"[1 0 0]": {"HSE06": -52, "DD-r²SCAN": -54, "r²SCAN": -50, "HSEsol": -52}}}}], "levels": [{"transition": "(+1/0)", "above_the_valence_band_eV": {"HSE06": 0.46, "DD-r²SCAN": 1.21, "HSEsol": 0.4}, "growth_of_its_distance_from_the_valence_band_meV_per_GPa": {"HSE06": -6, "DD-r²SCAN": -7, "HSEsol": 11}, "growth_of_its_distance_from_the_conduction_band_meV_per_GPa": {"HSE06": 53, "DD-r²SCAN": 52, "HSEsol": 34}}], "agreement_of_the_methods": "Each of the defect's volumes and slopes has 3 to 4 methods. Of the 9 that aren't close to zero, they differ on the sign of 1 (the shift of (+1/0) from the valence band), and their range is a median 21% of the largest size. They differ on the order of the charges' volumes.", "series_in_HSE06": {"hydrostatic_pressure": {"volume_change_%": [-1.5, 0.0, 1.5], "pressure_GPa": [2.8, 0.0, -2.63], "band_gap_eV": [4.316, 4.19, 4.065], "charge_+1": {"change_in_formation_energy_meV": [232, 0, -240], "the_same_at_the_conduction_band_meV": [358, 0, -365], "mean_distance_from_Ca_to_its_5_nearest_O_Å": [2.233, 2.241, 2.251], "mean_distance_from_F_to_its_1_nearest_Ga_Å": [1.896, 1.898, 1.9]}, "charge_0": {"change_in_formation_energy_meV": [220, 0, -220], "mean_distance_from_Ca_to_its_5_nearest_O_Å": [2.224, 2.234, 2.245], "mean_distance_from_F_to_its_1_nearest_Ga_Å": [1.9, 1.904, 1.907]}, "(+1/0)_above_the_valence_band_eV": [0.45, 0.462, 0.482]}, "biaxial_strain_on_(0 0 1)": {"strain_%": [-2.0, -1.0, 0.0, 1.0, 2.0], "stress_GPa": [-7.17, -3.62, 0.0, 3.62, 7.17], "volume_change_per_unit_strain": 1.39, "band_gap_eV": [4.386, 4.293, 4.19, 4.038, 3.861], "rise_of_the_valence_top_beyond_its_mean_slope_meV": [-2, -1, 0, 41, 98], "charge_+1": {"change_in_formation_energy_meV": [445, 231, 0, -195, -380], "the_same_at_the_conduction_band_meV": [641, 334, 0, -347, -709], "mean_distance_from_Ca_to_its_5_nearest_O_Å": [2.23, 2.23, 2.241, 2.253, 2.266], "mean_distance_from_F_to_its_1_nearest_Ga_Å": [1.898, 1.895, 1.898, 1.899, 1.9]}, "charge_0": {"change_in_formation_energy_meV": [448, 227, 0, -231, -466], "mean_distance_from_Ca_to_its_5_nearest_O_Å": [2.21, 2.222, 2.234, 2.247, 2.259], "mean_distance_from_F_to_its_1_nearest_Ga_Å": [1.898, 1.901, 1.904, 1.905, 1.906]}, "(+1/0)_above_the_valence_band_eV": [0.465, 0.458, 0.462, 0.426, 0.376]}, "uniaxial_stress_along_[1 0 0]": {"strain_%": [-1.0, 0.0, 1.0], "stress_GPa": [-1.6, 0.0, 1.59], "volume_change_per_unit_strain": 0.39, "band_gap_eV": [4.221, 4.19, 4.157], "charge_+1": {"change_in_formation_energy_meV": [50, 0, -48], "the_same_at_the_conduction_band_meV": [81, 0, -81], "mean_distance_from_Ca_to_its_5_nearest_O_Å": [2.239, 2.241, 2.244], "mean_distance_from_F_to_its_1_nearest_Ga_Å": [1.895, 1.898, 1.9]}, "charge_0": {"change_in_formation_energy_meV": [52, 0, -52], "mean_distance_from_Ca_to_its_5_nearest_O_Å": [2.231, 2.234, 2.237], "mean_distance_from_F_to_its_1_nearest_Ga_Å": [1.901, 1.904, 1.906]}, "(+1/0)_above_the_valence_band_eV": [0.464, 0.462, 0.458]}}, "run_times": ["HSE06 relaxation and search for lower states of the perfect supercell, in the DFT code (170 atoms): 29 s on one H200.", "HSE06 relaxation and search for lower states, in the DFT code, 2 runs (170 atoms): 31 to 43 s each on one H100.", "HSE06 relaxations and searches for lower states under strain of the perfect supercell, in the DFT code, 2 runs (170 atoms): 53 to 57 s each on one H200.", "HSE06 relaxations and searches for lower states under strain of the perfect supercell, in the DFT code (170 atoms): 91 s on one H100.", "HSE06 relaxations and searches for lower states under strain, in the DFT code, 2 runs (170 atoms): 230 to 276 s each on one H100.", "DD-r²SCAN relaxation and search for lower states of the perfect supercell, in the DFT code (170 atoms): 42 s on one H200.", "DD-r²SCAN relaxation and search for lower states, in the DFT code, 2 runs (170 atoms): 61 to 62 s each on one H100.", "r²SCAN relaxation and search for lower states of the perfect supercell, in the DFT code (170 atoms): 139 s on 8 vCPUs (AMD EPYC).", "r²SCAN relaxation and search for lower states, in the DFT code, 2 runs (170 atoms): 280 to 970 s each on 8 vCPUs (AMD EPYC 9755, Intel Xeon 6975P-C).", "HSEsol relaxation and search for lower states of the perfect supercell, in the DFT code (170 atoms): 41 s on one H100.", "HSEsol relaxation and search for lower states, in the DFT code, 2 runs (170 atoms): 42 to 84 s each on one H100."]}